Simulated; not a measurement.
{"formula": "In2S", "space_group": "P31m", "property": "plasma frequency and Fermi velocity", "method": {"name": "r²SCAN+rVV10", "program": "The DFT code and BoltzTraP2 26.3.1", "known_error": "In our tests on 28 metals, its plasma frequencies missed the measured ones by 13% in the median and were mostly too high, most of all in the magnets Fe and FeSn, at 1.7 and 2.6 times the measured."}, "notes": ["BoltzTraP2 interpolated the bands from 3776 irreducible k-points. The sums over the Fermi surface are at 300 K, without spin–orbit coupling. The plasma frequency is Drude's, unscreened. All electrons are taken to have one mean free path λ, which isn't calculated. Correlations that make electrons heavier are left out."], "caution": "Some of these results are doubtful; see the notes after them.", "values": {"plasma_frequency_eV": 1.35, "rms_fermi_velocity_1e5_m_per_s": 3.81, "resistivity_times_mean_free_path_1e-16_ohm_m2": 110, "lowest_plasma_frequency_eV": 1.11, "highest_plasma_frequency_eV": 1.45, "resistivity_times_mean_free_path_along_best_axis_1e-16_ohm_m2": 97.9, "resistivity_times_mean_free_path_along_worst_axis_1e-16_ohm_m2": 148}, "structure": {"cell": {"a": 6.62, "c": 5.867}, "sites": [["In", "3c", 0.2916, 0, 0], ["In", "3c", 0.6303, 0, 0.4122], ["S", "1a", 0, 0, 0.5993], ["S", "2b", "1/3", "2/3", 0.7488]], "relaxed_in": "r²SCAN+rVV10", "starting_structure": "a guess, made by putting other elements into another crystal's structure, and relaxing or resizing it with learned potentials"}, "ground_state": {"method": "r²SCAN+rVV10", "program": "dft", "energy_above_hull_meV_per_atom": 79, "magnetic_order": "none"}, "notes_on_the_results": {"notes": ["The plasma frequency is 1.45 eV in the ab plane and 1.11 along c, with a root mean square of 1.35.", "The resistivity times λ is 97.9 × 10⁻¹⁶ Ω m² in the ab plane and 148 along c, with a harmonic mean of 110.", "In this method it has few carriers, whose number rests on a slight overlap of the bands, so these figures are only rough.", "The remaining notes are on the crystal's structure and ground state.", "The crystal's relaxation began in space group P3 with 9 atoms in the primitive cell, and ended within 0.03 Å of the higher symmetry of space group P31m."]}, "run_times": {"this_property": ["r²SCAN+rVV10 single point with band energies, 10 runs (9 atoms, 243 k-points): from 8 s (bands at 69 k-points) to 67 s (bands at 1,888 k-points) on 16 vCPUs (AMD EPYC), summing to 5.2 min.", "BoltzTraP2, band interpolation and Boltzmann transport, 4 runs (9 atoms, 5 bands): from 4 s (188 irreducible k-points) to 18 s (1,476 irreducible k-points) on 4 vCPUs (AMD EPYC), summing to 33 s.", "BoltzTraP2, band interpolation and Boltzmann transport (9 atoms, 5 bands, 3,776 irreducible k-points): 43 s on 32 vCPUs (AMD EPYC).", "Together these used 1.8 vCPU-hours."]}}